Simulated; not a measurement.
{"material": "P-4m2 AlGaAs₂(100) [zincblende (110)] on I-42d AgInS₂(110)", "family": "junctions of semiconductors and insulators", "design": {"substrate": "AgInS2", "film": "AlGaAs2", "fit": 1}, "method": "One abrupt interface between two stoichiometric slabs in vacuum, at 0 K, with the film strained to the substrate. Indices are on the axes of each space group's standard setting. Each crystal was relaxed beforehand in r²SCAN+rVV10 in VASP. The learned potential PET-MAD ranked its faces and endings, and with D3 chose the arrangement, and but for magnetic metals and some other magnets set the film's thinning and inner displacements and each slab's far face, which DFT holds as they are. r²SCAN+rVV10 in our DFT code (PAW, 480 eV, dipole correction) relaxed up to 6 Å on each side of the interface, and the same atoms of each slab alone, for up to three pairs of endings. The values are those of the pair with the highest work of separation less the cost of its two cuts, which is the potential's less what the bare slabs gain in DFT. Band edges are those of the unstrained bulk crystals in HSE06, plus any spin–orbit shift from r²SCAN in VASP, lined up by the atoms' potentials in each slab's middle, and followed to the interface along any field there.", "check_against_measurements": {"summary": "The valence offsets were compared with published measurements on 103 pairs, whatever face was measured, and the conduction offsets on 40, many of them derived from measured gaps. They were 0.91 and 0.93 eV off (root mean square). Half of the valence offsets were within 0.38 eV, but 19 missed by over 1 eV, and the worst by 3.9 eV. Sorted afterwards, those with a face that is said to be made neutral by a partly filled plane, or with a warning of a field, did no better than predicting no change, and those with a gap of over 6 eV were about 1.2 eV off. The work and the dipole are unchecked. About a fifth of the library was added after this comparison: most of its magnets, ordered alloys and semimetals, every crystal of over 24 atoms, and those with Pr, Nd or a noble gas.", "properties": {"valence offset": {"bar": "missed, with a mean error in a change of 0.92 eV, against a bar of 0.35 and 1.76 for predicting no change", "least_change_taken_as_resolved": "0.95 eV"}, "conduction offset": {"bar": "missed, with a mean error in a change of 0.70 eV, against a bar of 0.35 and 1.42 for predicting no change", "least_change_taken_as_resolved": "0.95 eV"}}}, "known_limit": "Our DFT code often warns that a k-mesh, which is shifted off Γ, lacks the crystal's symmetry. For 107 bulk crystals with that warning, the HSE06 gaps were within 0.1 eV of VASP's. Its effect on the slabs is untested.", "warnings": ["Under this face, AlGaAs₂'s ordered cell has planes with unlike shares of Ga and Al, where a random alloy's are alike. So its bare levels and the values belong to this ordering and ending, and needn't be the alloy's.", "AlGaAs₂ is a small ordered cell, which stands for a crystal whose mixed atoms are usually disordered. Its gap and band edges may differ from a random one's by a few tenths of an eV.", "Nothing tests how far the two crystals would react in time, or whether this interface could be grown. Other faces, endings or oxygen contents can give very different values."], "substrate": {"formula": "AgInS2", "space_group": "I-42d", "lattice_lengths_A": [5.877, 5.877, 11.228], "face": "(110)", "cells_in_the_ending": 1, "outer_planes_before_relaxing": "AgInS₂, AgInS₂ at 2.1 Å", "on_the_relaxed_bare_face": "each element's outermost atom lies at a depth of 0.0 Å for S, 1.0 Å for In and 1.0 Å for Ag", "hse06_gap_eV": 1.45, "r2scan_rvv10_gap_without_spin_orbit_coupling_eV": 0.78, "spin_orbit_coupling_included": true, "bare_ionisation_energy_eV": 6.36, "bare_electron_affinity_eV": 4.9}, "film": {"formula": "AlGaAs2", "space_group": "P-4m2", "lattice_lengths_A": [3.996, 3.996, 5.672], "face": "(100)", "cells_in_the_ending": 1, "outer_planes_before_relaxing": "AlAs, GaAs at 2.0 Å", "on_the_relaxed_bare_face": "each element's outermost atom lies at a depth of 0.0 Å for As, 0.6 Å for Al and 2.1 Å for Ga", "note": "The lattice lengths are the unstrained crystal's, and the bare levels the strained film's.", "hse06_gap_eV": 1.75, "r2scan_rvv10_gap_without_spin_orbit_coupling_eV": 1.46, "spin_orbit_coupling_included": true, "bare_ionisation_energy_eV": 5.43, "bare_electron_affinity_eV": 3.68}, "fit": "2 cells of AlGaAs₂(100) on 1 of AgInS₂(110), with [011] along [1-11], in 46.7 Å² and 92 atoms; the film is strained by +4.0% and −1.0% in the plane and −0.3% along its normal", "values": {"valence_offset_eV": 0.79, "conduction_offset_eV": 1.09, "work_of_separation_J_per_m2": 1.63, "shortest_distance_across_A": 2.27, "interface_dipole_eV": -0.14, "alignment": "staggered (type II), with the lower conduction edge in AgInS₂ and the higher valence edge in AlGaAs₂"}, "standard_errors": {}, "definitions": {"valence_offset_eV": "The film's valence edge less the substrate's.", "conduction_offset_eV": "The film's conduction edge less the substrate's.", "work_of_separation_J_per_m2": "The energy to part the interface into two relaxed slabs, with the film still strained.", "shortest_distance_across_A": "The shortest distance between an atom of the substrate and one of the film.", "interface_dipole_eV": "How far joining raises the film's levels against the substrate's, from where a common vacuum level puts them."}, "search": ["the learned potential PET-MAD, with D3's dispersion, relaxed 48 placings of 2 pairs of endings, and has a work of separation of 1.60 J/m² for this one", "AgInS₂ ends, before relaxing and in one cell of its face, in AgInS₂, AgInS₂ at 2.1 Å", "AlGaAs₂ ends, before relaxing and in one cell of its face, in AlAs, GaAs at 2.0 Å", "AlGaAs₂'s indices are on its ordered cell's axes, and its (100) is the (110) face of its parent zincblende"], "other_endings": ["in the same DFT with AlGaAs₂ ending in GaAs, AlAs at 2.0 Å, which ranks 0.28 J/m² behind: valence offset +0.59 eV, conduction offset +0.89 eV, dipole −0.19 eV and work of separation 1.36 J/m², with a bare ionisation energy of 5.58 eV for AlGaAs₂ and Ga–S nearest across (its joined cell's furthest atom, of Ga, moved 0.15 Å)"], "bonding": "shortest distance across 2.27 Å (Al–S, the film's atom first); contacts within 1.17 times their covalent radii and 0.7 Å of both atoms' shortest: Al–S 4.3 per nm² at 2.27–2.35 Å, As–Ag 2.1 per nm² at 2.53 Å, As–In 2.1 per nm² at 2.59 Å", "structure": {"cell_A": [[6.985, 0.0, 0.0], [-2.04, 6.68, 0.0], [0.0, 0.0, 60.48]], "symbols": "S Ag In S S Ag In S S Ag In S S Ag In S S Ag In S S Ag In S S Ag In S S Ag In S S Ag In S S Ag In S S Ag In S Ga As Al As Ga As Al As Ga As Al As Ga As Al As Ga As Al As Ga As Al As Ga As Al As Ga As Al As Ga As Al As Ga As Al As Ga As Al As Ga As Al As", "substrate_atoms": 44, "positions_from_the_learned_potential_A": [[2.33, 0.76, 7.56], [2.69, 2.94, 8.61], [-1.61, 6.46, 8.58], [4.9, 4.12, 8.08], [5.76, 0.76, 10.09], [3.2, 0.15, 9.84], [5.97, 3.22, 10.1], [1.25, 4.23, 10.21], [4.82, 4.1, 12.13], [-2.02, 6.64, 12.19], [2.47, 3.36, 12.18], [2.4, 0.87, 12.19], [1.37, 4.21, 14.21], [5.96, 3.34, 14.25], [3.49, 0.0, 14.25], [5.83, 0.8, 14.29], [2.34, 0.8, 16.29], [2.47, 3.34, 16.33], [6.98, 0.0, 16.33], [4.86, 4.21, 16.37], [5.88, 0.87, 18.36], [3.49, 0.0, 18.41], [5.96, 3.34, 18.41], [1.32, 4.14, 18.45], [4.81, 4.14, 20.44], [6.98, 0.0, 20.48], [2.47, 3.34, 20.48], [2.39, 0.87, 20.53], [1.37, 4.21, 22.52], [5.96, 3.34, 22.56], [3.49, 0.0, 22.56], [5.83, 0.8, 22.6], [2.37, 0.79, 24.61], [2.54, 3.32, 24.58], [0.02, 0.03, 24.62], [4.9, 4.24, 24.73], [5.89, 0.9, 26.64], [1.47, 6.68, 26.76], [-0.94, 3.36, 26.73], [1.4, 4.15, 26.72], [4.83, 4.25, 28.78], [0.02, 0.17, 28.82], [2.38, 3.45, 28.89], [2.45, 0.96, 28.83], [0.13, 0.06, 52.24], [2.28, 1.05, 52.92], [3.28, 0.31, 50.79], [5.61, 1.17, 50.69], [6.79, 0.3, 48.69], [2.17, 1.14, 48.73], [3.29, 0.3, 46.72], [5.62, 1.16, 46.72], [6.79, 0.31, 44.73], [2.16, 1.16, 44.73], [3.29, 0.3, 42.73], [5.62, 1.16, 42.73], [6.79, 0.31, 40.74], [2.16, 1.16, 40.74], [3.29, 0.3, 38.75], [5.62, 1.16, 38.75], [6.79, 0.31, 36.76], [2.16, 1.16, 36.76], [3.3, 0.31, 34.76], [5.63, 1.17, 34.78], [6.76, 0.33, 32.78], [2.15, 1.14, 32.77], [3.38, 0.34, 30.8], [5.68, 1.11, 30.77], [2.6, 3.4, 52.24], [4.75, 4.39, 52.92], [5.76, 3.65, 50.79], [1.1, 4.51, 50.69], [2.28, 3.64, 48.69], [4.64, 4.48, 48.73], [5.76, 3.64, 46.72], [1.11, 4.5, 46.72], [2.28, 3.65, 44.73], [4.63, 4.5, 44.73], [5.76, 3.64, 42.73], [1.11, 4.5, 42.73], [2.28, 3.65, 40.74], [4.63, 4.5, 40.74], [5.76, 3.64, 38.75], [1.11, 4.5, 38.75], [2.28, 3.65, 36.76], [4.63, 4.5, 36.76], [5.76, 3.65, 34.75], [1.11, 4.51, 34.78], [2.29, 3.63, 32.83], [4.62, 4.51, 32.74], [5.78, 3.53, 30.8], [1.09, 4.52, 30.86]], "relaxed_positions_A": [[2.33, 0.76, 7.56], [2.69, 2.94, 8.61], [-1.61, 6.46, 8.58], [4.9, 4.12, 8.08], [5.76, 0.76, 10.09], [3.2, 0.15, 9.84], [5.97, 3.22, 10.1], [1.25, 4.23, 10.21], [4.82, 4.1, 12.13], [-2.02, 6.64, 12.19], [2.47, 3.36, 12.18], [2.4, 0.87, 12.19], [1.37, 4.21, 14.21], [5.96, 3.34, 14.25], [3.49, 0.0, 14.25], [5.83, 0.8, 14.29], [2.34, 0.8, 16.29], [2.47, 3.34, 16.33], [6.98, 0.0, 16.33], [4.86, 4.21, 16.37], [5.88, 0.87, 18.36], [3.49, 0.0, 18.41], [5.96, 3.34, 18.41], [1.32, 4.14, 18.45], [4.81, 4.14, 20.44], [6.98, 0.0, 20.48], [2.47, 3.34, 20.48], [2.39, 0.87, 20.53], [1.37, 4.21, 22.52], [5.96, 3.34, 22.56], [3.49, 0.0, 22.56], [5.83, 0.8, 22.6], [2.37, 0.8, 24.6], [2.53, 3.33, 24.6], [0.03, 0.02, 24.63], [4.9, 4.23, 24.72], [5.91, 0.9, 26.65], [1.48, 6.7, 26.75], [-0.94, 3.35, 26.73], [1.39, 4.16, 26.72], [4.83, 4.25, 28.78], [0.01, 0.17, 28.86], [2.38, 3.44, 28.89], [2.44, 0.97, 28.82], [0.12, 0.05, 52.25], [2.27, 1.04, 52.92], [3.28, 0.3, 50.8], [5.61, 1.16, 50.7], [6.79, 0.29, 48.7], [2.16, 1.13, 48.74], [3.29, 0.29, 46.73], [5.62, 1.15, 46.73], [6.78, 0.3, 44.74], [2.15, 1.15, 44.73], [3.29, 0.29, 42.74], [5.62, 1.15, 42.74], [6.78, 0.3, 40.75], [2.15, 1.15, 40.75], [3.29, 0.29, 38.76], [5.62, 1.15, 38.76], [6.78, 0.3, 36.77], [2.15, 1.15, 36.77], [3.3, 0.31, 34.76], [5.63, 1.16, 34.79], [6.76, 0.33, 32.79], [2.14, 1.14, 32.76], [3.37, 0.33, 30.8], [5.67, 1.11, 30.79], [2.6, 3.39, 52.25], [4.74, 4.38, 52.92], [5.75, 3.64, 50.8], [1.1, 4.5, 50.7], [2.28, 3.63, 48.7], [4.64, 4.47, 48.74], [5.76, 3.63, 46.73], [1.1, 4.49, 46.73], [2.27, 3.64, 44.74], [4.63, 4.49, 44.73], [5.76, 3.63, 42.74], [1.1, 4.49, 42.74], [2.27, 3.64, 40.75], [4.63, 4.49, 40.75], [5.76, 3.63, 38.76], [1.1, 4.49, 38.76], [2.27, 3.64, 36.77], [4.63, 4.49, 36.77], [5.76, 3.64, 34.75], [1.11, 4.5, 34.78], [2.29, 3.62, 32.82], [4.62, 4.51, 32.74], [5.78, 3.53, 30.8], [1.09, 4.52, 30.86]], "largest_force_eV_per_A": 0.016}, "run_times": ["structure search with the learned potential PET-MAD and D3 (92 atoms): 169 s on 16 vCPUs (AMD EPYC).", "r²SCAN+rVV10 potentials and edges of a bulk crystal in our DFT code, 2 runs (4 to 8 atoms): 7 s each on 16 vCPUs (AMD EPYC, Intel Xeon).", "HSE06 band edges of a bulk crystal in our DFT code, 2 runs (4 to 8 atoms): 9 to 20 s each on 16 vCPUs (AMD EPYC).", "r²SCAN+rVV10 relaxation of a slab in our DFT code, 5 runs (44 to 92 atoms): 53 to 353 s each on 16 vCPUs (AMD EPYC, Intel Xeon).", "r²SCAN+rVV10 single point of a slab in our DFT code, 5 runs (44 to 92 atoms): 25 to 142 s each on 16 vCPUs (AMD EPYC, Intel Xeon)."]}